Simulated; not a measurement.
{"property": "nucleation of a metal on a surface: a small cluster, flat against heaped", "metal": "Ir", "atoms": 6, "substrate": "fluorinated α-Al₂O₃(0001), with 15.3 bridging F per nm²", "series": ["Ir clusters on fluorinated α-Al₂O₃(0001), with 15.3 bridging F per nm², by the number of atoms", "Clusters of 6 atoms on fluorinated α-Al₂O₃(0001), with 15.3 bridging F per nm², by the metal", "Clusters of 6 Ir atoms, by the substrate"], "slab": "The slab was cut from the bulk crystal, with 4 Al–O₃–Al layers, of which the lowest is held. Each outer Al and its three O were replaced by three F. Its back has the same ending, which is held too. Its cell has 126 atoms.", "method": "Plane-wave PAW DFT, with a dipole correction, a 2×2 k-mesh and 0.03 eV of Gaussian smearing, from which the energies are extrapolated to none. r²SCAN+rVV10 (cutoff 570 eV) chose the structures. PBEsol (510 eV) and rev-vdW-DF2 (510 eV) relaxed those again wherever they give a value, with no wider search. All are on r²SCAN+rVV10's lattice. HSE06+D3(BJ) (510 eV) gives single points on r²SCAN+rVV10's structures. In the DFT code each final energy had a search for lower electronic states with collinear spins, which doesn't try every magnetic order. There is no spin–orbit, zero-point or thermal term, and no vibrations were calculated. The free atom is in each method's lowest state, which needn't be the real atom's.", "search": "The learned potentials PET-MAD-S v1.6.0 and PET-OMat-S v1.0.0 (with D3) and a third one relaxed 510 random, grown and altered starts, and any that split or came within 4.3 Å of its periodic image was dropped. r²SCAN+rVV10 at 450 eV on a 1×1 k-mesh shifted off Γ began to relax 23 of their low structures, and went on with 8, of which 4 had the full settings. A potential also chose some of the relaxations' steps, but every structure here ends on DFT's own forces (at most 0.06 eV/Å, or 0.08 in the other relaxed methods).", "definitions": "A cluster is heaped if an atom sits on top of others, or stands over 1.2 Å above one and clearly further from the slab, so an upright one counts. Any other is called flat, and can be tilted, puckered or even three-dimensional. Either may be a saddle. One under which a bond of the slab has parted counts apart, as reacted. Reactions, alloying and defects weren't searched for. But for their difference, the energies are of the lower of flat and heaped, and a positive binding is a gain.", "known_errors": "This method missed our own marks against measurements. In r²SCAN+rVV10, dimers' binding on metals had a median error of 47% (0.09 eV; always guessing the measured median gives 34%), too strong in 6 of 14, with the right sign in 10 of 11 changes over 0.1 eV. Lone atoms' binding, nearly all on metals, had a median error of 26% (0.53 eV; always guessing the measured median gives 15%), too strong in 21 of 26, with the right sign in 48 of 62 changes over 0.1 eV. Whether the flat cluster of six is the lower gave the observed wetting in 50 of 59 pairs, and wrongly said 'wets' in 9 and 'does not wet' in 0, while guessing that metals alone are wetted gets 50. No nitride, silica or passivated face was among these. A search of twice the effort from another seed, on 25 random pairs of this sort, ended over 0.1 eV lower for 8 of 129 structures and as much higher for 1 (by at most 1.2 eV, or 11% of that one's binding against free atoms). It found 6 forms that the first hadn't, and missed 3. With a denser mesh (and a metal one layer thicker) or a wider sheet, the binding per atom of 12 clusters of four against free atoms moved by at most 0.09 eV (2%). Heaped less flat moved by at most 0.11 eV (10% of its mean size), but for one case whose new search missed the lowest heap, by 2.0 eV.", "doubts": ["Some of these results are doubtful; see the notes after them."], "note": "Its flat form's atoms differ in height by 1.1 Å, so that form isn't a level layer.", "energies_eV": {"heaped less flat, for the whole cluster (positive if flat is lower)": {"r²SCAN+rVV10": -0.61, "PBEsol": -0.57, "rev-vdW-DF2": -0.26, "HSE06+D3(BJ)": -0.56}, "binding per atom, against lone adatoms": {"r²SCAN+rVV10": 3.83, "PBEsol": 4.7, "rev-vdW-DF2": 4.17, "HSE06+D3(BJ)": 3.23}, "binding of the last atom, against a lone adatom": {"r²SCAN+rVV10": 5.49, "PBEsol": 6.41, "rev-vdW-DF2": 5.84}, "energy per atom over the bulk metal": {"r²SCAN+rVV10": 3.49, "PBEsol": 3.62, "rev-vdW-DF2": 3.37}, "binding per atom, against free atoms": {"r²SCAN+rVV10": 4.09, "PBEsol": 4.75, "rev-vdW-DF2": 4.34, "HSE06+D3(BJ)": 3.58}, "binding against two clusters, of 4 and 2 atoms": {"r²SCAN+rVV10": 5.9, "PBEsol": 6.43, "rev-vdW-DF2": 5.75, "HSE06+D3(BJ)": 5.32}, "binding against two clusters, of 3 and 3 atoms": {"r²SCAN+rVV10": 7.13, "PBEsol": 7.92, "rev-vdW-DF2": 7.2}}, "agreement_on_the_sign": {"heaped less flat, for the whole cluster (positive if flat is lower)": "all 4 methods agree", "binding per atom, against lone adatoms": "all 4 methods agree"}, "structures_in_r²SCAN+rVV10": {"surface_cell_ang": [[12.58, 0.0], [-6.29, 10.89]], "flat": {"shape": "three-dimensional", "raised_atoms": 0, "distances_between_neighbours_ang": [2.3, 2.3, 2.32, 2.32, 2.32, 2.36, 2.36, 3.29, 3.29, 3.29, 3.3], "each_atom's_nearest_in_the_slab_ang": ["F 3.93", "F 3.26", "F 4.23", "F 3.23", "F 3.32", "F 3.26"], "heights_over_the_clean_slab's_highest_atom_but_H_ang": [3.81, 2.99, 3.95, 2.85, 3.1, 2.95], "largest_move_of_a_slab_atom_but_H_ang": 0.04, "bader_charge_e": 0.1, "atoms'_Hirshfeld_moments_muB": [0.6, -1.0, 0.6, -1.0, 1.5, 1.5], "moment_of_the_cell_muB": 2.0, "highest_filled_and_lowest_empty_level_on_the_mesh_from_the_vacuum_eV": [-5.29, -4.85], "binding_within_the_cluster_lifted_off_and_frozen_eV": 23.2, "binding_of_that_frozen_cluster_to_the_slab_eV": 0.73, "distance_to_its_periodic_image_ang": 8.2, "atoms_from_its_middle_ang": ["Ir -1.13 -0.45 0.54", "Ir 0.29 2.41 -0.28", "Ir 1.05 0.44 0.67", "Ir -1.85 1.53 -0.43", "Ir 1.91 -1.52 -0.17", "Ir -0.27 -2.40 -0.33"], "nearest_slab_atoms_ang": ["F -0.50 1.05 -3.31", "F 0.43 -3.61 -3.27", "F 0.07 3.68 -3.28", "F 0.97 -0.97 -3.31", "F -1.52 -1.23 -3.30", "F -3.52 0.56 -3.28", "F -2.42 3.45 -3.27", "F 2.97 -2.77 -3.27", "F 2.08 1.89 -3.28"]}, "heaped": {"shape": "three-dimensional", "raised_atoms": 2, "distances_between_neighbours_ang": [2.3, 2.35, 2.37, 2.37, 2.38, 2.44, 2.44, 2.45, 2.46], "each_atom's_nearest_in_the_slab_ang": ["F 4.89", "F 4.88", "F 2.53", "F 3.58", "F 3.51", "F 2.53"], "heights_over_the_clean_slab's_highest_atom_but_H_ang": [4.84, 4.86, 2.52, 3.38, 3.36, 2.5], "largest_move_of_a_slab_atom_but_H_ang": 0.03, "bader_charge_e": 0.06, "atoms'_Hirshfeld_moments_muB": [0.9, 0.9, 0.8, 1.1, 1.2, 0.9], "moment_of_the_cell_muB": 6.0, "highest_filled_and_lowest_empty_level_on_the_mesh_from_the_vacuum_eV": [-4.63, -4.01], "binding_within_the_cluster_lifted_off_and_frozen_eV": 23.92, "binding_of_that_frozen_cluster_to_the_slab_eV": 0.62, "distance_to_its_periodic_image_ang": 9.4, "atoms_from_its_middle_ang": ["Ir 0.07 1.30 1.26", "Ir -1.00 -0.79 1.28", "Ir -1.33 -0.67 -1.06", "Ir 0.73 -1.67 -0.20", "Ir 1.78 0.37 -0.21", "Ir -0.25 1.46 -1.08"], "nearest_slab_atoms_ang": ["F -1.55 -0.97 -3.56", "F -0.45 1.89 -3.56"]}}, "states_in_HSE06+D3(BJ)": {"flat": {"moment_of_the_cell_muB": 2.0, "highest_filled_and_lowest_empty_level_on_the_mesh_from_the_vacuum_eV": [-5.52, -4.52]}, "heaped": {"moment_of_the_cell_muB": 6.0, "highest_filled_and_lowest_empty_level_on_the_mesh_from_the_vacuum_eV": [-4.99, -3.55]}, "clean slab": {"band_edges_from_the_vacuum_on_a_3x3_mesh_through_Gamma_eV": [-10.19, -1.5]}, "D3's_part_of_heaped_less_flat_which_can_jump_with_coordination_eV": 0.23}, "lone_adatom": {"binding_against_the_free_atom_eV": {"r²SCAN+rVV10": 0.26, "PBEsol": 0.05, "rev-vdW-DF2": 0.17, "HSE06+D3(BJ)": 0.35}, "in_r²SCAN+rVV10": {"each_atom's_nearest_in_the_slab_ang": ["F 3.01, F 3.01, F 3.02"], "heights_over_the_clean_slab's_highest_atom_but_H_ang": [2.43], "largest_move_of_a_slab_atom_but_H_ang": 0.01, "bader_charge_e": 0.04, "atoms'_Hirshfeld_moments_muB": [2.9], "moment_of_the_cell_muB": 3.0, "highest_filled_and_lowest_empty_level_on_the_mesh_from_the_vacuum_eV": [-5.2, -4.14]}}, "free_atom's_unpaired_electrons": {"r²SCAN+rVV10": 3.0, "PBEsol": 3.0, "rev-vdW-DF2": 3.0, "HSE06+D3(BJ)": 3.0}, "bulk_metal_cohesive_energy_eV": {"r²SCAN+rVV10": 7.58, "PBEsol": 8.38, "rev-vdW-DF2": 7.71}, "clean_slab_in_r²SCAN+rVV10": {"band_edges_from_the_vacuum_on_a_3x3_mesh_through_Gamma_eV": [-9.32, -1.61]}, "other_runs": "Those of the lone adatom, the clean slab and the other references are in this pair's record of two atoms, and each smaller cluster's in its own.", "notes_on_the_results": {"doubts": ["The program questioned the state or energy of the flat cluster in r²SCAN+rVV10 (unconfirmed_state)."]}, "run_times": ["relaxations with a learned potential, and not DFT, 5 runs (132 atoms): 2 to 39 s each on one shared H100.", "search for a cluster's structures on the learned potential PET-MAD-S v1.6.0 (132 atoms): 1,311 s on 8 vCPUs (AMD EPYC).", "search for a cluster's structures on the learned potential PET-OMat-S v1.0.0 (132 atoms): 1,246 s on 8 vCPUs (AMD EPYC).", "r²SCAN+rVV10 points of a first look at a cluster, in the DFT code, 12 runs (132 atoms): 400 to 1,244 s each on 8 vCPUs (AMD EPYC 9755).", "r²SCAN+rVV10 points of a first look at a cluster (first steps chosen on PET-MAD-S v1.6.0, corrected to them), in the DFT code, 5 runs (132 atoms): 407 to 861 s each on 8 vCPUs (AMD EPYC 9755, Intel Xeon).", "r²SCAN+rVV10 points of a first look at a cluster (first steps chosen on PET-OMat-S v1.0.0, corrected to them), in the DFT code, 6 runs (132 atoms): 450 to 1,207 s each on 8 vCPUs (AMD EPYC 9755, Intel Xeon).", "r²SCAN+rVV10 points that relax a cluster (first steps chosen on PET-OMat-S v1.0.0, corrected to them), in the DFT code (132 atoms): 774 s on 8 vCPUs (AMD EPYC 9755).", "r²SCAN+rVV10 points that relax a cluster, in the DFT code, 6 runs (132 atoms): 320 to 885 s each on 8 vCPUs (AMD EPYC 9755).", "r²SCAN+rVV10 points that relax a cluster (first steps chosen on PET-MAD-S v1.6.0, corrected to them), in the DFT code (132 atoms): 272 s on 8 vCPUs (Intel Xeon).", "r²SCAN+rVV10 points that relax a cluster, with the search for lower states (first steps chosen on PET-OMat-S v1.0.0, corrected to them), in the DFT code (132 atoms): 7,662 s on 16 vCPUs (Intel Xeon 6975P-C).", "r²SCAN+rVV10 points that relax a cluster, with the search for lower states, in the DFT code, 2 runs (132 atoms): 3,167 to 9,502 s each on 16 vCPUs (AMD EPYC 9755, Intel Xeon).", "r²SCAN+rVV10 points that relax a cluster, with the search for lower states (first steps chosen on PET-MAD-S v1.6.0, corrected to them), in the DFT code (132 atoms): 2,131 s on 16 vCPUs (AMD EPYC).", "PBEsol points that relax a cluster, with the search for lower states, in the DFT code (132 atoms): 1,185 s on 16 vCPUs (AMD EPYC).", "rev-vdW-DF2 points that relax a cluster, with the search for lower states, in the DFT code (132 atoms): 1,362 s on 16 vCPUs (Intel Xeon).", "HSE06+D3(BJ) single point of a cluster on its slab, with the search for lower states, in the DFT code, 2 runs (132 atoms): 6,174 to 22,253 s each on 32 vCPUs (AMD EPYC 9755, Intel Xeon).", "r²SCAN+rVV10 single points of a cluster lifted off its slab, with the search for lower states, in the DFT code, 2 runs (6 atoms): 422 to 619 s each on 8 vCPUs (AMD EPYC, Intel Xeon).", "PBEsol points that relax a cluster, with the search for lower states (first steps chosen on PET-MAD-S v1.6.0, corrected to them), in the DFT code (132 atoms): 683 s on 16 vCPUs (AMD EPYC).", "rev-vdW-DF2 points that relax a cluster, with the search for lower states (first steps chosen on PET-MAD-S v1.6.0, corrected to them), in the DFT code (132 atoms): 845 s on 16 vCPUs (Intel Xeon)."]}